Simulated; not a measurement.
{"formula": "Pd6Si5", "space_group": "P2_1/m", "property": "orbital make-up of the electronic states", "method": {"name": "r²SCAN, with Löwdin's projections of the states", "program": "our DFT code", "known_error": "In our tests on 61 crystals, our DFT code and VASP agreed within 0.05 eV on a centre and 1 point on a share nine times in ten, but another choice of orbitals often changes a share by 10 to 60% of itself, and typically moves a centre by 0.1 eV, or by 0.3 for an early metal's d and 0.7 for a metal's p."}, "notes": ["Our DFT code projects the states on free atoms' orbitals, made orthogonal by Löwdin's method, and our own script averages over energy, so counts and shares are approximate.", "A shell's centre is the mean energy of the middle 80% of its filled states, over all its element's atoms, and its marks are the means around their 10% and 90% points. Its count includes its share of the bonds, so a formally empty shell has one too.", "Energies are from the Fermi level, and states are counted down to −12 eV, or −17 for Si 3p. A shell may have gaps between its marks, so its centre is a mean and needn't be a level. Weight in a distant band can pull a mark far out, and the centre too.", "Densities of states are of both spins, and are converged to about 5%, except beside narrow peaks and in dips. Those at the Fermi level are averaged over about 0.1 eV, so beside a steep edge they take in its tail.", "The rest of the states lies in shells that aren't named, such as most elements' outer s, or in no orbital, as between the atoms. Most metals' empty p shells aren't projected on, so their neighbours' counts and shares take in part of that weight."], "structure": {"cell": {"a": 6.273, "b": 3.379, "c": 15.561, "beta": 93.54}, "sites": [["Pd", "2e", 0.0157, 0.25, 0.0726], ["Pd", "2e", 0.3549, 0.25, 0.948], ["Pd", "2e", 0.5117, 0.25, 0.7802], ["Pd", "2e", 0.6909, 0.25, 0.4967], ["Pd", "2e", 0.7839, 0.25, 0.3211], ["Pd", "2e", 0.8384, 0.25, 0.6708], ["Si", "2e", 0.0569, 0.25, 0.4373], ["Si", "2e", 0.1747, 0.25, 0.2169], ["Si", "2e", 0.4497, 0.25, 0.62], ["Si", "2e", 0.7221, 0.25, 0.9275], ["Si", "2e", 0.735, 0.25, 0.1662]], "relaxed_in": "r²SCAN", "starting_structure": "a guess, made by putting other elements into another crystal's structure, and relaxing or resizing it with learned potentials"}, "values": {"filled_shells": {"Pd 4d": {"electrons_per_atom": 9.2, "centre_eV": -4.32, "lower_mark_eV": -6.5, "upper_mark_eV": -2.4}, "Si 3p": {"electrons_per_atom": 2.7, "centre_eV": -4.28, "lower_mark_eV": -7.6, "upper_mark_eV": -1.0}}, "states_at_the_fermi_level_per_eV_per_atom": 0.19, "mean_states_per_eV_per_atom_in_ranges_from_the_fermi_level": {"−1.5 to 0 eV": 0.3, "−0.3 to 0 eV": 0.17, "0 to 0.3 eV": 0.25, "0 to 1.5 eV": 0.29}, "shares_at_the_fermi_level_percent": {"Si 3p": 47, "Pd 4d": 33, "the rest": 20}, "states_at_the_fermi_level_per_eV_per_atom_of_its_element": {"Pd 4d": 0.12, "Si 3p": 0.2}}, "ground_state": {"method": "r²SCAN", "program": "our DFT code", "energy_above_hull_meV_per_atom": 26, "magnetic_order": "none"}, "notes_on_the_results": {"notes": ["Within 1.5 eV of the Fermi level the density of states, per eV and atom and averaged over about 0.1 eV, is highest (0.48) at −1.45 eV. Within 1.5 eV of the Fermi level it is lowest (0.16) at −0.15 eV."]}, "run_times": {"this_property": ["Our DFT code, r²SCAN single point with density of states (22 atoms, 198 k-points, 1,045-point k-mesh for the density of states): 88 s on 16 vCPUs (AMD EPYC)."]}}